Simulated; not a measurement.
{"formula": "Mg2NiGe2", "space_group": "C2/m", "property": "Bader charges", "method": {"name": "r²SCAN, with Bader's analysis of the density", "program": "our DFT code", "known_error": "In our tests on over 100 crystals, our DFT code's and VASP's mean charges of an element differed by 0.01 e in the median, and by about 0.3 e at most, in perchlorates, where our DFT code's match a calculation with all the electrons."}, "notes": ["Sites are numbered by element in the order of the structure's list, and are given only where an element's atoms differ by 0.05 e or more.", "A Bader charge is not an oxidation state: in a salt it's usually smaller, and in an alloy it also counts how the atoms share the space.", "Our own script averages the atoms' charges, and gives any maximum of the density on a bond between two like atoms of a non-metal or metalloid to those atoms.", "Electrons between the atoms, as in an electride, count as an atom's unless the density has a maximum there."], "structure": {"cell": {"a": 9.639, "b": 4.082, "c": 9.583, "beta": 117.08}, "sites": [["Mg", "4i", 0.0035, 0, 0.3296], ["Mg", "4i", 0.1874, 0, 0.1096], ["Ni", "4i", 0.2779, 0, 0.6485], ["Ge", "4i", 0.35, 0, 0.4362], ["Ge", "4i", 0.4788, 0, 0.1211]], "relaxed_in": "r²SCAN", "starting_structure": "a guess, made by putting other elements into a known structure and scaling its cell"}, "values": {"mean_charges_e": {"Mg": 1.61, "Ni": -0.79, "Ge": -1.21}, "charges_of_unlike_sites_e": {"Ge1": -0.78, "Ge2": -1.65}, "mean_basin_volumes_Å3": {"Mg": 6.4, "Ni": 17.9, "Ge": 26.6}}, "ground_state": {"method": "r²SCAN", "program": "our DFT code", "energy_above_hull_meV_per_atom": 37, "magnetic_order": "none"}, "notes_on_the_results": {"notes": ["The remaining notes are on the crystal's structure and ground state.", "The crystal's relaxation began in space group P-1 with 10 atoms in the primitive cell, and ended within 0.03 Å of the higher symmetry of space group C2/m."]}, "run_times": {"this_property": ["Our DFT code, r²SCAN single point with Bader charges (10 atoms, 576 k-points): 20 s on 16 vCPUs (AMD EPYC)."]}}